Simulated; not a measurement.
{"material": "Fm-3m Ir(111) on P4₂/mnm Bi₂MgO₆(101)", "family": "metals on semiconductors and insulators", "design": {"substrate": "Bi2MgO6", "film": "Ir", "fit": 1}, "method": "One abrupt interface between two stoichiometric slabs in vacuum, at 0 K, with the film strained to the substrate. Indices are on the axes of each space group's standard setting. Each crystal was relaxed beforehand in r²SCAN+rVV10 in VASP. The learned potential PET-MAD ranked its faces and endings, and with D3 chose the arrangement, and but for magnetic metals and some other magnets set the film's thinning and inner displacements and each slab's far face, which DFT holds as they are. r²SCAN+rVV10 in our DFT code (PAW, 480 eV, dipole correction) relaxed up to 6 Å on each side of the interface, and the same atoms of each slab alone, for up to three pairs of endings. The values are those of the pair with the highest work of separation less the cost of its two cuts, which is the potential's less what the bare slabs gain in DFT. Band edges are those of the unstrained bulk crystals in HSE06, plus any spin–orbit shift from r²SCAN in VASP, lined up by the atoms' potentials in each slab's middle, and followed to the interface along any field there.", "check_against_measurements": {"summary": "The barriers were compared with published measurements on 249 pairs, whatever face was measured and with a pair's two barriers related by its measured gap, and were 0.45 eV off for electrons and 0.53 for holes (root mean square), with the largest misses on wide gaps. Their differences between two substrates under one metal beat predicting none, though for electrons only narrowly without the gaps of over 5 eV, but those between two metals on one substrate didn't: they were 0.44 eV off against 0.38, though 70% of those measured at 0.2 eV or more had the right sign. The works were compared with those of 62 pairs, mostly from liquid drops on ceramics or glass and then raised by 28% (the median by which the solid metals' calculated surface energies exceed their liquids' measured surface tensions), and were 0.76 J/m² too high on average, most of all on nitrides, SiC and diamond, and their differences were worse than predicting none (1.04 against 0.54 J/m²). The dipole is unchecked. Where two metals' barriers were calculated to differ by 0.65 eV or more, the measured difference was typically a third of that, so a ranking of metals is the calculation's, and may not hold in real contacts. The 25 electron barriers that were calculated at 0.6 eV or less, with 1.5 eV or more for holes, were 0.5 eV too low on average. About a fifth of the library was added after this comparison: most of its magnets, ordered alloys and semimetals, every crystal of over 24 atoms, and those with Pr, Nd or a noble gas. Eleven electron barriers with those metals, seven of them Cr's, were then 0.77 eV off, or 0.43 without Cr on BN, which was 2.2 eV too low. Three more were stopped unfinished.", "properties": {"electron barrier": {"bar": "missed, with an error in a change of substrate of 0.63 eV, against a bar of 0.40 and 1.31 for predicting no change", "least_change_taken_as_resolved": "0.65 eV"}, "hole barrier": {"bar": "missed, with an error in a change of substrate of 0.80 eV, against a bar of 0.40 and 1.71 for predicting no change", "least_change_taken_as_resolved": "0.8 eV"}}, "failed": {"a barrier's change between two metals on one substrate": "an error of 0.44 eV, against a bar of 0.40 and 0.38 for predicting no change", "work of separation": "an error in a change of 1.04 J/m², against a bar of 0.45 and 0.54 for predicting no change"}}, "known_limit": "Against measurements of liquid metals on crystals with a gap, this method's works of separation did worse than predicting no change. They are those of ideal, clean faces, and can be many times the measured ones, above all on diamond, SiC and nitrides.", "warnings": ["Spin–orbit coupling may close or invert Bi₂MgO₆'s gap, which these edges don't allow for, so they may be out by a few tenths of an eV.", "Nothing tests how far the two crystals would react in time, or whether this interface could be grown. Other faces, endings or oxygen contents can give very different values."], "caution": "Some of these results are doubtful; see the notes after them.", "substrate": {"formula": "Bi2MgO6", "space_group": "P4_2/mnm", "lattice_lengths_A": [4.826, 4.826, 9.764], "face": "(101)", "cells_in_the_ending": 1, "outer_planes_before_relaxing": "Bi₂O₄, Mg₂O₄ at 1.5 Å, Bi₂O₄ at 3.0 Å", "on_the_relaxed_bare_face": "each element's outermost atom lies at a depth of 0.0 Å for O, 0.5 Å for Bi and 1.6 Å for Mg", "hse06_gap_eV": 1.07, "r2scan_rvv10_gap_without_spin_orbit_coupling_eV": 0.1, "spin_orbit_coupling_included": true, "bare_ionisation_energy_eV": 8.04, "bare_electron_affinity_eV": 6.98}, "film": {"formula": "Ir", "space_group": "Fm-3m", "lattice_lengths_A": [3.833, 3.833, 3.833], "face": "(111)", "cells_in_the_ending": 1, "outer_planes_before_relaxing": "Ir, Ir at 2.2 Å", "note": "The lattice lengths are the unstrained crystal's, and the bare levels the strained film's.", "bare_work_function_eV": 5.6}, "fit": "8 cells of Ir(111) on 1 of Bi₂MgO₆(101), with [1-21] along [010], in 52.6 Å² and 156 atoms; the film is strained by +2.8% and +0.5% in the plane and −0.7% along its normal", "values": {"electron_barrier_eV": -0.8, "hole_barrier_eV": 1.86, "work_of_separation_J_per_m2": 3.12, "shortest_distance_across_A": 1.92, "interface_dipole_eV": -0.58}, "standard_errors": {"electron_barrier_eV": 0.8, "hole_barrier_eV": 0.8, "interface_dipole_eV": 0.8}, "definitions": {"electron_barrier_eV": "The substrate's conduction edge less the Fermi level.", "hole_barrier_eV": "The Fermi level less the substrate's valence edge.", "work_of_separation_J_per_m2": "The energy to part the interface into two relaxed slabs, with the film still strained.", "shortest_distance_across_A": "The shortest distance between an atom of the substrate and one of the film.", "interface_dipole_eV": "How far joining raises the film's levels against the substrate's, from where a common vacuum level puts them.", "standard_errors": "Rough allowances for tied endings, a field in a slab, charge in r²SCAN's bands or a semimetal's gap on the k-mesh. They aren't statistical, and leave out the method's own error."}, "search": ["the learned potential PET-MAD, with D3's dispersion, relaxed 30 placings of 2 pairs of endings, and has a work of separation of 3.25 J/m² for this one", "Bi₂MgO₆ ends, before relaxing and in one cell of its face, in Bi₂O₄, Mg₂O₄ at 1.5 Å, Bi₂O₄ at 3.0 Å"], "other_endings": ["in the same DFT with Bi₂MgO₆ ending in MgO₂, Bi₂O₄ at 1.5 Å, Bi₂O₄ at 3.0 Å (the cut goes through a plane of Mg₂O₄, and leaves it partly filled, with MgO₂), which ranks 0.18 J/m² behind: electron barrier −0.74 eV, hole barrier 1.81 eV, dipole −1.00 eV and work of separation 2.79 J/m², with a bare ionisation energy of 8.41 eV for Bi₂MgO₆ and Ir–O nearest across (its joined cell's furthest atom, of Mg, moved 2.02 Å; less sure, for charge in r²SCAN's own bands, a negative barrier, a rearranged joined cell and the start of a reaction or of mixing)"], "bonding": "shortest distance across 1.92 Å (Ir–O, the film's atom first); contacts within 1.17 times their covalent radii and 0.7 Å of both atoms' shortest: Ir–O 7.6 per nm² at 1.92–1.96 Å, Ir–Bi 7.6 per nm² at 2.80 Å", "structure": {"cell_A": [[4.826, 0.0, 0.0], [0.0, 10.891, 0.0], [0.0, 0.0, 51.2]], "symbols": "O O Bi Bi O O O O Mg Mg O O O O Bi Bi O O O O Bi Bi O O O O Mg Mg O O O O Bi Bi O O O O Bi Bi O O O O Mg Mg O O O O Bi Bi O O O O Bi Bi O O O O Mg Mg O O O O Bi Bi O O O O Bi Bi O O O O Mg Mg O O O O Bi Bi O O O O Bi Bi O O O O Mg Mg O O O O Bi Bi O O Ir Ir Ir Ir Ir Ir Ir Ir Ir Ir Ir Ir Ir Ir Ir Ir Ir Ir Ir Ir Ir Ir Ir Ir Ir Ir Ir Ir Ir Ir Ir Ir Ir Ir Ir Ir Ir Ir Ir Ir Ir Ir Ir Ir Ir Ir Ir Ir", "substrate_atoms": 108, "positions_from_the_learned_potential_A": [[3.16, 6.82, 6.65], [4.08, 1.37, 6.65], [0.09, 3.08, 7.12], [2.32, 8.53, 7.12], [1.26, 10.11, 6.73], [1.14, 4.67, 6.73], [3.81, 9.28, 8.35], [3.43, 3.83, 8.34], [0.04, 0.15, 8.26], [2.37, 5.6, 8.25], [1.09, 1.93, 8.51], [1.32, 7.37, 8.51], [3.44, 0.86, 9.71], [3.8, 6.3, 9.71], [4.79, 8.16, 9.86], [2.45, 2.72, 9.87], [1.4, 4.55, 9.83], [1.02, 9.99, 9.83], [3.36, 8.83, 11.21], [3.88, 3.39, 11.2], [4.82, 5.26, 11.26], [2.42, 10.7, 11.26], [1.46, 1.68, 11.4], [0.95, 7.13, 11.4], [3.9, 0.48, 12.59], [3.34, 5.93, 12.59], [0.0, 2.34, 12.7], [2.41, 7.78, 12.7], [0.93, 4.19, 12.82], [1.49, 9.64, 12.82], [3.37, 2.98, 14.01], [3.87, 8.43, 14.01], [0.0, 10.31, 14.14], [2.41, 4.87, 14.14], [1.49, 6.75, 14.25], [0.93, 1.31, 14.25], [3.34, 0.06, 15.49], [3.9, 5.51, 15.49], [0.0, 7.39, 15.59], [2.41, 1.95, 15.59], [1.46, 3.83, 15.72], [0.95, 9.28, 15.72], [3.9, 2.62, 16.91], [3.34, 8.07, 16.91], [0.0, 4.48, 17.03], [2.41, 9.92, 17.03], [0.93, 6.33, 17.15], [1.49, 0.88, 17.15], [3.37, 5.12, 18.34], [3.87, 10.57, 18.34], [0.0, 1.56, 18.47], [2.41, 7.0, 18.47], [1.49, 8.89, 18.57], [0.93, 3.44, 18.57], [3.34, 2.2, 19.81], [3.9, 7.65, 19.81], [0.0, 9.53, 19.91], [2.41, 4.09, 19.91], [1.46, 5.97, 20.05], [0.95, 0.52, 20.05], [3.9, 4.76, 21.24], [3.34, 10.21, 21.24], [0.0, 6.61, 21.36], [2.41, 1.17, 21.36], [0.93, 8.47, 21.47], [1.49, 3.02, 21.47], [3.37, 7.26, 22.66], [3.87, 1.81, 22.66], [0.0, 3.7, 22.8], [2.41, 9.14, 22.8], [1.49, 0.14, 22.9], [0.93, 5.58, 22.9], [3.34, 4.34, 24.14], [3.9, 9.78, 24.14], [0.0, 0.78, 24.24], [2.41, 6.22, 24.24], [1.46, 8.11, 24.37], [0.95, 2.66, 24.37], [3.9, 6.9, 25.56], [3.34, 1.45, 25.56], [0.0, 8.75, 25.68], [2.41, 3.31, 25.68], [0.93, 10.61, 25.8], [1.49, 5.16, 25.8], [3.4, 9.42, 26.99], [3.84, 3.97, 26.99], [0.0, 5.83, 27.1], [2.41, 0.39, 27.1], [1.47, 2.26, 27.22], [0.94, 7.71, 27.22], [3.44, 6.51, 28.58], [3.8, 1.07, 28.57], [4.8, 2.92, 28.5], [2.44, 8.36, 28.5], [1.47, 10.23, 28.71], [0.94, 4.79, 28.71], [3.89, 9.09, 29.86], [3.35, 3.64, 29.86], [0.04, 10.88, 30.04], [2.37, 5.44, 30.04], [0.89, 1.86, 30.1], [1.52, 7.3, 30.11], [3.6, 0.57, 31.63], [3.65, 6.01, 31.63], [4.79, 7.92, 31.29], [2.45, 2.47, 31.29], [1.35, 4.48, 31.65], [1.06, 9.92, 31.65], [4.38, 9.99, 44.55], [0.37, 8.63, 42.41], [3.6, 8.63, 40.23], [4.42, 9.99, 38.0], [0.42, 8.65, 35.83], [3.61, 8.62, 33.72], [4.38, 1.82, 44.55], [0.37, 0.46, 42.41], [3.6, 0.46, 40.23], [4.4, 1.82, 38.01], [0.36, 0.43, 35.79], [3.63, 0.46, 33.58], [1.97, 0.46, 44.55], [2.79, 9.99, 42.41], [1.18, 9.99, 40.23], [2.0, 0.46, 38.0], [2.77, 10.02, 35.78], [1.19, 10.0, 33.57], [4.38, 4.55, 44.55], [0.37, 3.19, 42.41], [3.6, 3.19, 40.23], [4.41, 4.55, 37.99], [0.43, 3.21, 35.84], [3.67, 3.18, 33.72], [1.97, 3.18, 44.55], [2.79, 1.83, 42.41], [1.18, 1.83, 40.23], [2.0, 3.18, 38.01], [2.84, 1.81, 35.83], [1.21, 1.83, 33.72], [4.38, 7.27, 44.55], [0.37, 5.91, 42.41], [3.6, 5.91, 40.23], [4.41, 7.27, 38.01], [0.36, 5.88, 35.79], [3.6, 5.9, 33.57], [1.97, 5.91, 44.55], [2.79, 4.55, 42.41], [1.18, 4.55, 40.23], [2.0, 5.91, 38.0], [2.77, 4.57, 35.79], [1.21, 4.55, 33.56], [1.97, 8.63, 44.55], [2.79, 7.27, 42.41], [1.18, 7.27, 40.23], [1.99, 8.63, 38.01], [2.84, 7.25, 35.84], [1.24, 7.28, 33.72]], "relaxed_positions_A": [[3.16, 6.82, 6.65], [4.08, 1.37, 6.65], [0.09, 3.08, 7.12], [2.32, 8.53, 7.12], [1.26, 10.11, 6.73], [1.14, 4.67, 6.73], [3.81, 9.28, 8.35], [3.43, 3.83, 8.34], [0.04, 0.15, 8.26], [2.37, 5.6, 8.25], [1.09, 1.93, 8.51], [1.32, 7.37, 8.51], [3.44, 0.86, 9.71], [3.8, 6.3, 9.71], [4.79, 8.16, 9.86], [2.45, 2.72, 9.87], [1.4, 4.55, 9.83], [1.02, 9.99, 9.83], [3.36, 8.83, 11.21], [3.88, 3.39, 11.2], [4.82, 5.26, 11.26], [2.42, 10.7, 11.26], [1.46, 1.68, 11.4], [0.95, 7.13, 11.4], [3.9, 0.48, 12.59], [3.34, 5.93, 12.59], [0.0, 2.34, 12.7], [2.41, 7.78, 12.7], [0.93, 4.19, 12.82], [1.49, 9.64, 12.82], [3.37, 2.98, 14.01], [3.87, 8.43, 14.01], [0.0, 10.31, 14.14], [2.41, 4.87, 14.14], [1.49, 6.75, 14.25], [0.93, 1.31, 14.25], [3.34, 0.06, 15.49], [3.9, 5.51, 15.49], [0.0, 7.39, 15.59], [2.41, 1.95, 15.59], [1.46, 3.83, 15.72], [0.95, 9.28, 15.72], [3.9, 2.62, 16.91], [3.34, 8.07, 16.91], [0.0, 4.48, 17.03], [2.41, 9.92, 17.03], [0.93, 6.33, 17.15], [1.49, 0.88, 17.15], [3.37, 5.12, 18.34], [3.87, 10.57, 18.34], [0.0, 1.56, 18.47], [2.41, 7.0, 18.47], [1.49, 8.89, 18.57], [0.93, 3.44, 18.57], [3.34, 2.2, 19.81], [3.9, 7.65, 19.81], [0.0, 9.53, 19.91], [2.41, 4.09, 19.91], [1.46, 5.97, 20.05], [0.95, 0.52, 20.05], [3.9, 4.76, 21.24], [3.34, 10.21, 21.24], [0.0, 6.61, 21.36], [2.41, 1.17, 21.36], [0.93, 8.47, 21.47], [1.49, 3.02, 21.47], [3.37, 7.26, 22.66], [3.87, 1.81, 22.66], [0.0, 3.7, 22.8], [2.41, 9.14, 22.8], [1.49, 0.14, 22.9], [0.93, 5.58, 22.9], [3.34, 4.34, 24.14], [3.9, 9.78, 24.14], [0.0, 0.78, 24.24], [2.41, 6.22, 24.24], [1.46, 8.11, 24.37], [0.95, 2.66, 24.37], [3.9, 6.9, 25.56], [3.34, 1.45, 25.56], [0.0, 8.75, 25.68], [2.41, 3.31, 25.68], [0.93, 10.61, 25.8], [1.49, 5.16, 25.8], [3.39, 9.41, 26.98], [3.85, 3.97, 26.98], [0.01, 5.83, 27.11], [2.41, 0.39, 27.11], [1.46, 2.26, 27.21], [0.95, 7.71, 27.21], [3.44, 6.5, 28.56], [3.8, 1.06, 28.56], [4.8, 2.91, 28.52], [2.44, 8.36, 28.52], [1.46, 10.22, 28.7], [0.96, 4.78, 28.7], [3.88, 9.08, 29.87], [3.36, 3.64, 29.87], [0.03, 10.88, 30.05], [2.38, 5.43, 30.06], [0.91, 1.84, 30.09], [1.51, 7.29, 30.08], [3.59, 0.59, 31.63], [3.64, 6.02, 31.64], [4.8, 7.9, 31.31], [2.45, 2.46, 31.32], [1.35, 4.48, 31.66], [1.05, 9.91, 31.66], [4.37, 10.0, 44.54], [0.37, 8.64, 42.4], [3.59, 8.64, 40.22], [4.41, 10.0, 38.01], [0.41, 8.64, 35.84], [3.58, 8.63, 33.74], [4.37, 1.83, 44.54], [0.37, 0.47, 42.4], [3.59, 0.47, 40.22], [4.4, 1.83, 38.02], [0.37, 0.44, 35.79], [3.64, 0.44, 33.59], [1.96, 0.47, 44.54], [2.78, 10.0, 42.4], [1.18, 10.0, 40.22], [2.0, 0.46, 38.01], [2.77, 10.03, 35.78], [1.21, 10.03, 33.57], [4.37, 4.55, 44.54], [0.37, 3.19, 42.4], [3.59, 3.19, 40.22], [4.41, 4.56, 38.01], [0.4, 3.21, 35.84], [3.67, 3.18, 33.73], [1.96, 3.19, 44.54], [2.78, 1.83, 42.4], [1.18, 1.83, 40.22], [1.99, 3.18, 38.02], [2.81, 1.83, 35.84], [1.18, 1.84, 33.74], [4.37, 7.27, 44.54], [0.37, 5.91, 42.4], [3.59, 5.91, 40.22], [4.41, 7.28, 38.02], [0.37, 5.89, 35.8], [3.61, 5.92, 33.59], [1.96, 5.91, 44.54], [2.78, 4.55, 42.4], [1.18, 4.55, 40.22], [1.99, 5.91, 38.01], [2.77, 4.57, 35.8], [1.22, 4.55, 33.57], [1.96, 8.63, 44.54], [2.78, 7.27, 42.4], [1.18, 7.28, 40.22], [1.99, 8.63, 38.02], [2.81, 7.26, 35.83], [1.25, 7.29, 33.73]], "largest_force_eV_per_A": 0.04}, "notes_on_the_results": {"warnings": ["The Fermi level has reached r²SCAN's own conduction band, whose carriers hold it back, so the barriers are less sure. The edges are read just behind the relaxed atoms.", "A negative barrier's size isn't reliable, since the edges were corrected after the charge had settled, and the k-mesh misses the band's extremum. It means that there is little or no barrier, and that the other is about the gap."]}, "run_times": ["structure search with the learned potential PET-MAD and D3 (156 atoms): 563 s on 16 vCPUs (AMD EPYC).", "r²SCAN+rVV10 potentials and edges of a bulk crystal in our DFT code (18 atoms): 6 s on 16 vCPUs (AMD EPYC).", "HSE06 band edges of a bulk crystal in our DFT code (18 atoms): 12 s on 16 vCPUs (AMD EPYC).", "r²SCAN+rVV10 relaxation of a slab in our DFT code, 5 runs (48 to 156 atoms): 85 to 653 s each on 16 vCPUs (AMD EPYC, Intel Xeon).", "r²SCAN+rVV10 single point of a slab in our DFT code, 2 runs (156 atoms): 350 to 376 s each on 60 vCPUs (Intel Xeon).", "r²SCAN+rVV10 single point of a slab in our DFT code, 3 runs (48 to 108 atoms): 180 to 250 s each on 16 vCPUs (AMD EPYC, Intel Xeon)."]}